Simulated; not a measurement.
{"formula": "Hf3Ir7Si4", "space_group": "C2/m", "property": "plasma frequency and Fermi velocity", "method": {"name": "r²SCAN", "program": "The DFT code and BoltzTraP2 26.3.1", "known_error": "In our tests on 28 metals, its plasma frequencies missed the measured ones by 13% in the median and were mostly too high, most of all in the magnets Fe and FeSn, at 1.7 and 2.6 times the measured."}, "notes": ["BoltzTraP2 interpolated the bands from 2017 irreducible k-points. The sums over the Fermi surface are at 300 K, without spin–orbit coupling. The plasma frequency is Drude's, unscreened. All electrons are taken to have one mean free path λ, which isn't calculated. Correlations that make electrons heavier are left out."], "structure": {"cell": {"a": 14.631, "b": 3.904, "c": 8.933, "beta": 123.55}, "sites": [["Hf", "2a", 0, 0, 0], ["Hf", "4i", 0.3281, 0, 0.3338], ["Ir", "2c", 0, 0, 0.5], ["Ir", "4i", 0.1645, 0, 0.4287], ["Ir", "4i", 0.3048, 0, 0.957], ["Ir", "4i", 0.4932, 0, 0.7222], ["Si", "4i", 0.1132, 0, 0.8346], ["Si", "4i", 0.3324, 0, 0.7273]], "relaxed_in": "r²SCAN", "starting_structure": "a guess, made by putting other elements into another crystal's structure, and relaxing or resizing it with learned potentials"}, "values": {"plasma_frequency_eV": 2.86, "rms_fermi_velocity_1e5_m_per_s": 3.58, "resistivity_times_mean_free_path_1e-16_ohm_m2": 23.5, "lowest_plasma_frequency_eV": 2.43, "highest_plasma_frequency_eV": 3.3, "resistivity_times_mean_free_path_along_best_axis_1e-16_ohm_m2": 18.3, "resistivity_times_mean_free_path_along_worst_axis_1e-16_ohm_m2": 31.3}, "ground_state": {"method": "r²SCAN", "program": "dft", "energy_above_hull_meV_per_atom": 0, "magnetic_order": "none"}, "notes_on_the_results": {"notes": ["The plasma frequency is 3.30 eV at 12° from [10−1], 2.79 along b and 2.43 at 20° from [101], with a root mean square of 2.86. On their own k-mesh, these sums have 0.37 states per eV and atom at the Fermi level.", "The resistivity times λ is 18.3 × 10⁻¹⁶ Ω m² at 13° from [10−1], 24.3 along b and 31.3 at 19° from [101], with a harmonic mean of 23.5."]}, "run_times": {"this_property": ["r²SCAN single point with band energies, 8 runs (14 atoms, 240 k-points): from 18 s (bands at 111 k-points) to 50 s (bands at 1,008 k-points) on 16 vCPUs (AMD EPYC), summing to 4.6 min.", "BoltzTraP2, band interpolation and Boltzmann transport, 4 runs (14 atoms, 5 bands): from 3 s (111 irreducible k-points) to 19 s (2,017 irreducible k-points) on 4 vCPUs (AMD EPYC), summing to 30 s.", "Together these used 76 vCPU-minutes."]}}